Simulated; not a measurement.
{"property": "segregation of a dopant, solute or vacancy to a planar fault", "host": "InP", "host_structure": "zinc-blende", "fault": "intrinsic stacking fault on (1 1 1)", "guest": "Si on a site of P, at a charge of −1", "series": ["Guests on sites of P at the intrinsic stacking fault on (1 1 1) in zinc-blende InP"], "definition": "A segregation energy is that of the cell with the guest at a site, less that with it at the reference, 13.3 Å from the fault's middle. A negative one means that the fault binds the guest. The cell has a uniform background of opposite charge, and no free carriers. The record is for this charge alone, which needn't be the stable one. The fault is polar: in r²SCAN an electron's potential energy steps by +0.033 eV across it, as the height rises towards the cation face. So a negative guest lies 0.033 eV higher anywhere above the fault, until free carriers screen the step. Its energies are shifted to count from the crystal on the other side, with the repeated cell's own field taken out. Every method takes r²SCAN's step, so they agree more than they otherwise would. ", "method": "r²SCAN in VASP 6.6.1, with plane waves and PAW, in a fixed periodic cell of 192 sites, in which the faults lie 27 Å apart and the guest 14.6 Å from its images. The learned potential PET-MAD, which knows no charge, relaxed 20 starts, with the guest or its neighbours pushed off each site. r²SCAN relaxed every atom, from each ideal site, shaken and without symmetry. It took the PAW files P, In and Si, and our own optimiser moved the atoms. Any Bader charges are critic2's, on VASP's grid, and any moments are within the PAW spheres. The plane waves had a cutoff of 350 eV, with Gaussian smearing of 0.01 eV, and energies are taken to zero width. The k-mesh was 2×2×1, shifted off Γ. Each final structure was run with and without spin, unless it had closed shells and a gap of over 0.4 eV, and the lower state kept. HSE06 and PBEsol repeated the main sites as single points on r²SCAN's structures, at 350 and 350 eV. The structures were scaled by 0.998 for PBEsol, which brings the pure host to that functional's own volume. HSE06 began from r²SCAN's spin, at the one k-point (¼, ¼, ¼) and with a coarser grid for the orbitals, and its energies add r²SCAN's change from those to its own mesh and grid. There is no spin–orbit coupling, and no vibration or temperature. Neighbours are listed out to 3.14 Å, or to 1.22 times the nearest one's distance if that is more. The clean fault's and the perfect crystal's values are from smaller cells, with their own meshes and cutoffs. VASP's warning BRMIX is harmless where it comes from starting a charged cell with neutral atoms' densities.", "known_errors": "No segregation energy has been checked against a measurement. Wider or longer cells moved ten guests' energies by 0.003 eV (3%) on average, and at most by 0.019. A search with about three times the starts, and harder shakes, changed one of 32 cases drawn at random by over 0.01 eV: an interstitial H, by 0.08. None of those guests had a lone pair. Any checks and tests that are quoted were made in another program, our DFT code, on like cells. On 33 cases in semiconductors, the two programs' segregation energies differed on average by 0.005 eV (2%) in r²SCAN and 0.004 (2%) in HSE06, and at most by 0.04 of 1.5 eV.", "segregation_energy_on_the_site_nearest_the_fault's_middle_eV": {"r2SCAN": 0.029, "HSE06": 0.028, "PBEsol": 0.029}, "agreement": "The methods agree on the sign. They span 0.001, or 3% of their mean size.", "lowest_site_near_the_fault": {"height_ang": -3.87, "segregation_energy_eV": {"r2SCAN": 0.007, "HSE06": 0.004, "PBEsol": 0.008}}, "sites": [{"height_ang": -0.43, "segregation_energy_eV": {"r2SCAN": 0.029, "HSE06": 0.028, "PBEsol": 0.029}, "r2SCAN": {"without_the_guest": {"stacking": "hexagonal", "neighbours_ang": "3 In at 2.576, 1 In at 2.581"}, "neighbours_ang": "3 In at 2.549, 1 In at 2.555", "move_off_the_site_ang": 0.0, "bader_charge_e": -0.4, "gap_on_a_mesh_that_misses_the_band_edges_eV": 1.57}}, {"height_ang": 3.01, "segregation_energy_eV": {"r2SCAN": 0.038, "HSE06": 0.039, "PBEsol": 0.037}, "r2SCAN": {"without_the_guest": {"stacking": "hexagonal", "neighbours_ang": "3 In at 2.574, 1 In at 2.581"}, "neighbours_ang": "3 In at 2.547, 1 In at 2.556", "move_off_the_site_ang": 0.0, "bader_charge_e": -0.4, "gap_on_a_mesh_that_misses_the_band_edges_eV": 1.57}}, {"height_ang": -3.87, "segregation_energy_eV": {"r2SCAN": 0.007, "HSE06": 0.004, "PBEsol": 0.008}, "r2SCAN": {"without_the_guest": {"stacking": "cubic", "neighbours_ang": "4 In at 2.576"}, "neighbours_ang": "4 In at 2.548", "move_off_the_site_ang": 0.0, "bader_charge_e": -0.4, "gap_on_a_mesh_that_misses_the_band_edges_eV": 1.6}}, {"height_ang": -10.74, "segregation_energy_eV": {"r2SCAN": 0.0}, "r2SCAN": {"without_the_guest": {"stacking": "cubic", "neighbours_ang": "4 In at 2.575"}, "neighbours_ang": "4 In at 2.547", "move_off_the_site_ang": 0.0, "bader_charge_e": -0.4, "gap_on_a_mesh_that_misses_the_band_edges_eV": 1.67}}, {"height_ang": 13.31, "role": "the reference", "stands_at_eV": 0.032, "r2SCAN": {"without_the_guest": {"stacking": "cubic", "neighbours_ang": "4 In at 2.575"}, "neighbours_ang": "4 In at 2.547", "move_off_the_site_ang": 0.0, "bader_charge_e": -0.4, "gap_on_a_mesh_that_misses_the_band_edges_eV": 1.65}}], "clean_fault_r2SCAN": {"energy_mJ_per_m2": 17.8, "expansion_along_the_normal_ang": 0.016, "volume_for_each_site_ang3": 26.3}, "perfect_crystal_r2SCAN": {"space_group": "F-43m (216)", "unstrained_cell_to_which_the_indices_refer": {"a_ang": 5.946, "b_ang": 5.946, "c_ang": 5.946, "alpha": 90.0, "beta": 90.0, "gamma": 90.0}, "bulk_modulus_at_fixed_shape_and_sites_GPa": 70, "unstrained_gap_on_its_own_denser_mesh_eV": 0.94}, "structures_r2SCAN": {"about": "The atoms are those nearest the guest, in Å from it, with z along the fault's normal.", "cell_ang": [[12.614, -7.283, 0.0], [0.0, 14.566, 0.0], [0.0, 0.0, 27.482]], "at_a_height_of_-0.43_ang": ["Si 0.000 0.000 0.000", "In 2.080 1.201 0.855", "In 0.000 -2.402 0.854", "In -2.080 1.200 0.855", "In -0.001 0.000 -2.555", "P 2.126 3.651 0.011", "P 4.225 0.016 0.011", "P -2.099 -3.667 0.010", "P 2.098 -3.667 0.010", "P -4.225 0.016 0.011", "P -2.126 3.650 0.011", "P 0.002 -2.445 3.456", "P -2.116 1.223 3.457", "P 2.119 1.223 3.457", "P 2.102 1.214 -3.471", "P -0.001 -2.428 -3.471", "P -2.103 1.214 -3.471", "In 0.002 0.000 4.270"], "at_the_reference": ["Si 0.000 0.000 0.000", "In -2.080 -1.201 0.846", "In 0.001 2.403 0.846", "In 2.081 -1.200 0.846", "In 0.000 0.000 -2.549", "P 2.123 -3.651 0.008", "P -4.224 -0.013 0.008", "P -2.101 3.664 0.008", "P 2.101 3.665 0.008", "P 4.225 -0.013 0.008", "P -2.123 -3.652 0.008", "P -2.123 -1.226 3.443", "P 2.104 1.215 -3.459", "P 0.000 2.452 3.443", "P 2.124 -1.226 3.443", "P 0.000 -2.429 -3.459", "P -2.103 1.215 -3.459"]}, "run_times": ["r²SCAN relaxation of the perfect crystal, in VASP (2 atoms): 128 s on 16 vCPUs (AMD EPYC).", "r²SCAN relaxation of a fault, with single points of it and of the perfect crystal, in VASP, 2 runs (16 to 28 atoms): 157 to 460 s each on 32 vCPUs (AMD EPYC).", "a search of a guest's sites and forms on the learned potential PET-MAD (192 atoms): 96 s on 16 vCPUs (AMD EPYC).", "r²SCAN runs of the wide cell without a guest, in VASP, 2 runs (192 atoms): 657 to 2,124 s each on 32 vCPUs (AMD EPYC).", "r²SCAN relaxation and single point of a guest at one site, in VASP, 5 runs (192 atoms): 1,464 to 1,932 s each on 32 vCPUs (AMD EPYC).", "HSE06 single points on r²SCAN's structures, in VASP, 4 runs (192 atoms): 2,729 to 3,624 s each on 32 vCPUs (AMD EPYC, Intel Xeon).", "PBEsol search for the perfect crystal's volume, in VASP (2 atoms): 20 s on 16 vCPUs (AMD EPYC).", "PBEsol single points on r²SCAN's structures, in VASP, 4 runs (192 atoms): 255 to 293 s each on 32 vCPUs (AMD EPYC)."]}